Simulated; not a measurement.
{"capacitor": "A film of polar (Pca2₁) Hf₀.₅Zr₀.₅O₂ (001), 8 cation planes thick, at the polar bulk's lattice, between Mo(110) electrodes, polarised upwards, with one added H atom between cation planes 4 and 5", "model": "It's a periodic stack at 0 K, which starts as one domain with abrupt, coherent interfaces, though the search may move their outermost anions. One slab of the electrode joins the film's top to the next image's bottom, which shorts the capacitor. The cell's area is 79.2 Å², each plane has 6 of the film's cations, and the electrodes are strained onto it. The alloy is one ordered arrangement, with the same composition in every layer, so its gap can differ from a random alloy's. Unless a change is named, the film starts stoichiometric, with each face ending in half of a plane of O, one for each outermost cation. Polarisation is counted from the cubic fluorite's, with every O kept between its two planes of cations.", "method": "Plane-wave PAW DFT in VASP 6.6.1 at 520 eV, with 2 irreducible k-points, Gaussian smearing of 0.15 eV and no spin. For each face the learned potential PET-MAD proposed structures, from a basin-hopping search of the registry and the outermost atoms' places, at one orientation of the electrode. Where it found several low ones, they were ranked by three DFT steps each, in a film of 6 cation planes whose middle was held as in the bulk. The whole stack's atoms and its third cell vector were then relaxed in r²SCAN+rVV10, with PET-MAD proposing the steps. Every other method is a single point on that structure. In that relaxed stack PET-MAD tried 24 places for the atom. After three DFT steps its best starts had 0.00 eV and 0.04 eV over the one that was relaxed in r²SCAN+rVV10, as a neutral cell. The defect repeats every 79 Å² (1.3×10¹⁴ cm⁻²), with its nearest image 5.2 Å away. A defect can trade electrons with the electrodes, and a charged one is then a sheet of charge, which can cost more than a dilute one would. The H comes from H₂ at 0 K, with no zero-point energy or correction of the molecule's binding. Where atoms took each other's sites, the defect is given where it ended. The bands' shifts are those of the electrostatic potential at the cations. A barrier is the distance from the Fermi level to the film's band edge, extrapolated to its outermost cations along the straight line of the electrostatic potential at its middle's atoms, whose slope is the field. In a polar (001) fluorite that line is fitted with a tail from each face, which falls to 31% a plane, so its field is the one that the middle would have without the faces' distortions. r²SCAN+rVV10's edges are those of a crystal that repeats the film's middle, on a Γ-centred mesh and without spin–orbit coupling. A layer's offset is null where it lacks a fifth or more of the bulk's anions.", "known_errors": "These energies have no measured values to be checked against. Faces of nearly the same energy can have very different barriers, and the search can miss a lower one. Between HfO₂, Hf₀.₅Zr₀.₅O₂ and ZrO₂ on one electrode, beyond the usual shift between those films, 30% of the barriers differed by over 0.25 eV (14% of their mean), and the worst by 2.5 eV, which can reverse the change on switching. So such a difference may come from the face that was found, and not from the film or electrode.", "numerical_checks": "The relaxation took 9 DFT points, and left a largest force of 0.017 eV/Å. A single point with spin, repeated with a tighter tolerance as it hadn't settled, ended with no moment over 0.05 µB.", "doubts": ["Some of these results are doubtful; see the notes after them."], "the_film's_bulk": {"lattice": "stress-free", "atoms_in_its_cell": 12, "that_cell's_r²SCAN+rVV10_edges_A": [5.245, 5.035, 5.057], "angles_deg": [90.0, 90.0, 90.0], "gaps_eV": {"r²SCAN+rVV10": 4.59, "PBEsol": 4.03, "LDA": 3.97, "RPBE": 4.14, "TASK": 5.33, "HSE06": 5.75}, "the_polar_phase's_r²SCAN+rVV10_polarisation_across_the_film_uC_per_cm2": 54.7, "its_PBEsol_optical_permittivity": 5.22}, "the_electrodes": {"crystal": "bcc Mo", "face": "Mo(110)", "r²SCAN+rVV10_bulk_a_b_c_A": [3.14, 3.14, 3.14], "principal_strains_to_fit_the_film_percent": [2.6, 0.7], "atomic_planes": 5, "atoms_in_its_first_plane": {"Mo": 11}}, "energy_to_make_it_eV": {"r²SCAN+rVV10": 1.25, "PBEsol": 1.04, "LDA": 0.88, "RPBE": 1.46, "the_methods_agree_in_sign": "yes", "PBEsol_on_a_finer_k-mesh": 1.03}, "without_the_defect": {"outcome": "It stays polar, with 98% of the bulk's polarisation across its middle.", "r²SCAN+rVV10_barriers_at_the_bottom_and_top_eV": {"for_electrons": [1.57, 1.49], "for_holes": [3.03, 3.11]}, "r²SCAN+rVV10_upward_field_MV_per_cm": -0.4}, "r²SCAN+rVV10_surroundings": {"the_moved_or_added_atom": {"height_above_the_bottom_cation_plane_A": 7.9, "its_nearest_atoms_A": "O 0.97; O 1.92; O 2.31; Hf 2.41; Hf 2.47; O 2.47; O 2.50; O 2.51", "Bader_charge_e": 0.59}, "electrons_that_the_electrode's_own_atoms_gain_at_the_bottom_and_top_by_Bader": [0.1, 0.18], "cation_planes_from_the_bottom": {"height_A": [0.0, 2.5, 5.04, 7.59, 10.17, 12.68, 15.19, 17.69], "cations'_offset_above_their_layer's_anions_A": [null, 0.24, 0.25, 0.27, 0.33, 0.33, 0.33, null], "that_offset_in_the_bulk_A": [0.29, 0.29, 0.29, 0.29, 0.29, 0.29, 0.29, 0.29], "states_at_the_Fermi_level_per_eV_and_cation": [0.1, 0.007, 0.00042, 3.7e-05, 5.7e-05, 0.00082, 0.0099, 0.17], "cations'_mean_Bader_charge_e": [2.43, 2.67, 2.67, 2.67, 2.67, 2.67, 2.66, 2.24], "that_offset_without_the_defect_A": [null, 0.27, 0.28, 0.28, 0.29, 0.29, 0.28, null], "the_defect's_shift_of_the_bands_against_the_Fermi_level_eV": [-0.07, -0.19, -0.29, -0.37, -0.3, -0.16, -0.03, 0.02]}}, "r²SCAN+rVV10_structure": {"formula": "O96Hf24Zr24Mo55H1", "cell_A": [[5.245, 0.0, 0.0], [0.005, 15.105, 0.0], [1.553, 2.677, 31.662]], "only_these_atoms_are_printed": "those within 4.5 Å of the defect", "atoms_x_y_z_A": "Hf 5.08 5.00 4.99; Zr 2.50 7.67 5.05; O 3.36 5.97 5.77; O 0.71 1.63 5.78; O 0.72 6.66 5.81; O 1.41 4.01 6.28; O 4.09 8.68 6.31; O 4.07 3.63 6.32; O 1.45 9.06 6.32; Hf 0.27 7.82 7.55; Zr 2.77 4.94 7.55; Hf 0.18 2.60 7.57; H 0.14 5.38 7.90; O 4.68 5.96 8.23; O 2.00 6.70 8.25; O 1.96 1.70 8.26; O 1.18 4.05 8.82; O 3.95 8.59 8.85; O 3.86 3.65 8.86; O 1.31 9.08 8.87; Zr 2.47 2.60 10.14; Zr 2.49 7.63 10.14; Hf 5.09 4.90 10.25; O 3.34 5.90 10.75; O 0.70 6.67 10.77; O 1.39 4.00 11.40; O 4.03 3.54 11.42"}, "notes_on_the_results": {"doubts": ["Atoms of the film over 6 Å from the defect moved by up to 0.6 Å, so the energy includes a change in the film itself."]}, "run_times": ["r²SCAN+rVV10 relaxation of the film's bulk crystal in VASP (12 atoms): 974 s on 32 vCPUs (AMD EPYC).", "r²SCAN+rVV10, PBEsol, LDA, RPBE, TASK band edges of the film's bulk crystal in VASP (12 atoms): 110 s on 32 vCPUs (AMD EPYC).", "HSE06 band edges of the film's bulk crystal in VASP (12 atoms): 2,856 s on 32 vCPUs (AMD EPYC).", "r²SCAN+rVV10 Berry phases and PBEsol optical permittivity of the film's bulk crystal in VASP (12 atoms): 1,084 s on 32 vCPUs (AMD EPYC).", "r²SCAN+rVV10 relaxation of an electrode's bulk crystal in VASP (2 atoms): 164 s on 16 vCPUs (AMD EPYC).", "r²SCAN+rVV10 relaxation and single points of a molecule in VASP (2 atoms): 117 s on 16 vCPUs (AMD EPYC).", "search for an interface's structure with the learned potential PET-MAD, 2 runs (127 atoms): 973 to 1,125 s each on 32 vCPUs (AMD EPYC).", "first relaxation of a capacitor with the learned potential PET-MAD, 8 runs (163 to 199 atoms): 22 to 30 s each on 8 vCPUs (AMD EPYC).", "r²SCAN+rVV10 relaxation of a capacitor in VASP, with steps from PET-MAD, 11 runs (163 to 200 atoms): 1,521 to 5,478 s each on 32 vCPUs (AMD EPYC, Intel Xeon).", "search for a defect's site with the learned potential PET-MAD (199 atoms): 179 s on 32 vCPUs (Intel Xeon).", "r²SCAN+rVV10 single point of a capacitor in VASP, with Bader charges by critic2, 2 runs (199 to 200 atoms): 2,092 to 2,624 s each on 32 vCPUs (Intel Xeon).", "PBEsol, LDA, RPBE single points of a capacitor in VASP, 2 runs (199 to 200 atoms): 1,880 to 2,089 s each on 32 vCPUs (AMD EPYC, Intel Xeon).", "PBEsol single point of a capacitor in VASP, 2 runs (199 to 200 atoms): 1,332 to 1,439 s each on 32 vCPUs (AMD EPYC).", "r²SCAN+rVV10 single point of a capacitor with spin in VASP, 2 runs (199 to 200 atoms): 3,038 to 4,545 s each on 32 vCPUs (AMD EPYC, Intel Xeon).", "tighter r²SCAN+rVV10 single point of a capacitor with spin in VASP (200 atoms): 6,908 s on 32 vCPUs (AMD EPYC).", "TASK single point of a capacitor in VASP (199 atoms): 3,344 s on 32 vCPUs (AMD EPYC).", "r²SCAN+rVV10 band edges and Berry phase of a crystal that repeats the film's middle in VASP (12 atoms): 83 s on 32 vCPUs (AMD EPYC)."]}